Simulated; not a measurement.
{"formula": "Cm6ZrO12", "space_group": "R-3", "property": "band gap", "method": {"name": "HSE06, without phonons or spin–orbit coupling", "program": "dft"}, "notes": ["HSE06 exaggerates a metal's splitting of the spins, and can make a half-metal of one that really has no such gap, or no moments.", "The calculation keeps the crystal's symmetry, so it could miss a gap that needs orbitals or charges to order, or atoms to pair.", "The remaining notes are on the crystal's structure and ground state.", "Nearly all the compounds of Cm from which the hull is built are copies of like elements' compounds, so a missing competing phase is likelier than usual.", "A partly filled 5f shell has several states in r²SCAN, and a calculation can end in one that is up to 0.1 eV per atom above the lowest, with another gap and another ranking of the magnetic orders.", "The ground state's moments on curium are the spins alone, without the orbital moments that spin–orbit coupling brings. The real moments on curium, and their order, may be quite different, or they may vanish.", "r²SCAN can choose the wrong magnetic order in a metal."], "caution": "Some of these results are doubtful; see the notes after them.", "structure": {"cell": {"a": 10.056, "c": 9.571}, "sites": [["Cm", "18f", 0.0495, 0.2595, 0.6543], ["Zr", "3a", 0, 0, 0], ["O", "18f", 0.0355, 0.2224, 0.3996], ["O", "18f", 0.0392, 0.2001, 0.8918]], "relaxed_in": "r²SCAN", "starting_structure": "a guess, made by putting other elements into another crystal's structure, with its cell estimated from like compounds, by learned potentials and a fit to DFT's volumes"}, "values": {"band_gap_eV": 0.0, "gap_of_one_spin_eV": 5.59}, "ground_state": {"method": "r²SCAN", "program": "dft", "energy_above_hull_meV_per_atom": 0, "band_gap_eV": 0.0, "band_gap_with_spin_orbit_eV": 0.0, "magnetic_order": "ferromagnetic"}, "notes_on_the_results": {"notes": ["It is a half-metal in HSE06: the minority spin has a gap of 5.59 eV, with the Fermi level about 1.7 eV above the gap's lower edge.", "In r²SCAN it is a half-metal too.", "The remaining notes are on the crystal's structure and ground state.", "r²SCAN puts the filled 5f levels of curium too high and the empty ones too low, which can close a gap, and then makes its magnetic order unreliable. Such salts are usually insulators, so the real crystal may well have a gap.", "Spin–orbit coupling takes the ground state's density of states at the Fermi level from 0.35 to 0.47 per eV per atom."], "on_the_method": {"known_error": "In our tests HSE06 and r²SCAN disagreed on which magnets are half-metals, as on Co₂MnSi and Co₂FeSi, and we have no test of one spin's gap against measurement."}}, "run_times": {"this_property": ["HSE06 single point with band energies (19 atoms, 4×4×4 k-mesh, bands at 4 k-points, spin-polarised): 9.3 min on 16 vCPUs (Intel Xeon).", "HSE06 single point with band energies (19 atoms, 4×4×4 k-mesh, bands at 4 k-points, spin-polarised): 6.8 min on 32 vCPUs (Intel Xeon).", "PBEsol+U single point, 3 runs (19 atoms, 3×3×3 k-mesh, spin-polarised): 27 to 30 s each on 4 vCPUs (Intel Xeon), summing to 86 s.", "PBEsol+U search for the lowest filling of the orbitals (19 atoms, 3×3×3 k-mesh, spin-polarised, light settings): 23 s on 4 vCPUs (Intel Xeon).", "Together these used 6.2 vCPU-hours."]}}